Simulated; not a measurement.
{"formula": "La2CuGa3", "space_group": "P-6m2", "property": "plasma frequency and Fermi velocity", "method": {"name": "r²SCAN", "program": "The DFT code and BoltzTraP2 26.3.1", "known_error": "In our tests on 28 metals, its plasma frequencies missed the measured ones by 13% in the median and were mostly too high, most of all in the magnets Fe and FeSn, at 1.7 and 2.6 times the measured."}, "notes": ["BoltzTraP2 interpolated the bands from 449 irreducible k-points. The sums over the Fermi surface are at 300 K, without spin–orbit coupling. The plasma frequency is Drude's, unscreened. All electrons are taken to have one mean free path λ, which isn't calculated. Correlations that make electrons heavier are left out."], "structure": {"cell": {"a": 4.298, "c": 8.726}, "sites": [["La", "2g", 0, 0, 0.2378], ["Cu", "1c", "1/3", "2/3", 0], ["Ga", "1d", "1/3", "2/3", 0.5], ["Ga", "1e", "2/3", "1/3", 0], ["Ga", "1f", "2/3", "1/3", 0.5]], "relaxed_in": "r²SCAN", "starting_structure": "a guess, made by putting other elements into another crystal's structure, and relaxing or resizing it with learned potentials"}, "values": {"plasma_frequency_eV": 3.27, "rms_fermi_velocity_1e5_m_per_s": 3.56, "resistivity_times_mean_free_path_1e-16_ohm_m2": 18.5, "lowest_plasma_frequency_eV": 2.5, "highest_plasma_frequency_eV": 3.59, "resistivity_times_mean_free_path_along_best_axis_1e-16_ohm_m2": 16.0, "resistivity_times_mean_free_path_along_worst_axis_1e-16_ohm_m2": 26.9}, "ground_state": {"method": "r²SCAN", "program": "dft", "energy_above_hull_meV_per_atom": 27, "magnetic_order": "none"}, "notes_on_the_results": {"notes": ["The plasma frequency is 3.59 eV in the ab plane and 2.50 along c, with a root mean square of 3.27. On their own k-mesh, these sums have 0.75 states per eV and atom at the Fermi level.", "The resistivity times λ is 16.0 × 10⁻¹⁶ Ω m² in the ab plane and 26.9 along c, with a harmonic mean of 18.5.", "The remaining notes are on the crystal's structure and ground state.", "The crystal's relaxation began in space group P3m1 with 6 atoms in the primitive cell, and ended within 0.03 Å of the higher symmetry of space group P-6m2."]}, "run_times": {"this_property": ["r²SCAN single point with band energies, 2 runs (6 atoms, 405 k-points): 16 s (bands at 69 k-points) and 23 s (bands at 192 k-points) on 4 vCPUs (AMD EPYC).", "r²SCAN single point with band energies, 3 runs (6 atoms, 405 k-points): from 9 s to 16 s (both of those: bands at 320 k-points) on 16 vCPUs (AMD EPYC), summing to 38 s.", "BoltzTraP2, band interpolation and Boltzmann transport, 3 runs (6 atoms, 7 bands): from 5 s (192 irreducible k-points) to 8 s (449 irreducible k-points) on 4 vCPUs (AMD EPYC), summing to 19 s.", "Together these used 14 vCPU-minutes."]}}